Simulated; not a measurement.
{"material": "Fd-3m Ti₂C(100) on P4/nmm CaHCl(001)", "family": "metals on semiconductors and insulators", "design": {"substrate": "CaHCl", "film": "Ti2C", "fit": 1}, "method": "One abrupt interface between two stoichiometric slabs in vacuum, at 0 K, with the film strained to the substrate. Indices are on the axes of each space group's standard setting. Each crystal was relaxed beforehand in r²SCAN+rVV10 in VASP. The learned potential PET-MAD ranked its faces and endings, and with D3 chose the arrangement, and but for magnetic metals and some other magnets set the film's thinning and inner displacements and each slab's far face, which DFT holds as they are. r²SCAN+rVV10 in our DFT code (PAW, 480 eV, dipole correction) relaxed up to 6 Å on each side of the interface, and the same atoms of each slab alone, for up to three pairs of endings. The values are those of the pair with the highest work of separation less the cost of its two cuts, which is the potential's less what the bare slabs gain in DFT. Band edges are those of the unstrained bulk crystals in HSE06, plus any spin–orbit shift from r²SCAN in VASP, lined up by the atoms' potentials in each slab's middle, and followed to the interface along any field there.", "check_against_measurements": {"summary": "The barriers were compared with published measurements on 249 pairs, whatever face was measured and with a pair's two barriers related by its measured gap, and were 0.45 eV off for electrons and 0.53 for holes (root mean square), with the largest misses on wide gaps. Their differences between two substrates under one metal beat predicting none, though for electrons only narrowly without the gaps of over 5 eV, but those between two metals on one substrate didn't: they were 0.44 eV off against 0.38, though 70% of those measured at 0.2 eV or more had the right sign. The works were compared with those of 62 pairs, mostly from liquid drops on ceramics or glass and then raised by 28% (the median by which the solid metals' calculated surface energies exceed their liquids' measured surface tensions), and were 0.76 J/m² too high on average, most of all on nitrides, SiC and diamond, and their differences were worse than predicting none (1.04 against 0.54 J/m²). The dipole is unchecked. Where two metals' barriers were calculated to differ by 0.65 eV or more, the measured difference was typically a third of that, so a ranking of metals is the calculation's, and may not hold in real contacts. The 25 electron barriers that were calculated at 0.6 eV or less, with 1.5 eV or more for holes, were 0.5 eV too low on average. About a fifth of the library was added after this comparison: most of its magnets, ordered alloys and semimetals, every crystal of over 24 atoms, and those with Pr, Nd or a noble gas. Eleven electron barriers with those metals, seven of them Cr's, were then 0.77 eV off, or 0.43 without Cr on BN, which was 2.2 eV too low. Three more were stopped unfinished.", "properties": {"electron barrier": {"bar": "missed, with an error in a change of substrate of 0.63 eV, against a bar of 0.40 and 1.31 for predicting no change", "least_change_taken_as_resolved": "0.65 eV"}, "hole barrier": {"bar": "missed, with an error in a change of substrate of 0.80 eV, against a bar of 0.40 and 1.71 for predicting no change", "least_change_taken_as_resolved": "0.8 eV"}}, "failed": {"a barrier's change between two metals on one substrate": "an error of 0.44 eV, against a bar of 0.40 and 0.38 for predicting no change", "work of separation": "an error in a change of 1.04 J/m², against a bar of 0.45 and 0.54 for predicting no change"}}, "known_limit": "Against measurements of liquid metals on crystals with a gap, this method's works of separation did worse than predicting no change. They are those of ideal, clean faces, and can be many times the measured ones, above all on diamond, SiC and nitrides.", "warnings": ["Nothing tests how far the two crystals would react in time, or whether this interface could be grown. Other faces, endings or oxygen contents can give very different values."], "substrate": {"formula": "CaHCl", "space_group": "P4/nmm", "lattice_lengths_A": [3.808, 3.808, 6.808], "face": "(001)", "cells_in_the_ending": 1, "outer_planes_before_relaxing": "Cl, Ca at 1.1 Å, H₂ at 2.4 Å", "on_the_relaxed_bare_face": "each element's outermost atom lies at a depth of 0.0 Å for Cl, 1.1 Å for Ca and 2.5 Å for H", "hse06_gap_eV": 4.92, "r2scan_rvv10_gap_without_spin_orbit_coupling_eV": 4.17, "spin_orbit_coupling_included": false, "bare_ionisation_energy_eV": 7.11, "bare_electron_affinity_eV": 2.18}, "film": {"formula": "Ti2C", "space_group": "Fd-3m", "lattice_lengths_A": [8.612, 8.612, 8.612], "face": "(100)", "cells_in_the_ending": 1, "outer_planes_before_relaxing": "Ti₄C₂, Ti₄C₂ at 2.2 Å", "on_the_relaxed_bare_face": "each element's outermost atom lies at a depth of 0.0 Å for C and 0.2 Å for Ti", "note": "The lattice lengths are the unstrained crystal's, and the bare levels the strained film's.", "bare_work_function_eV": 3.92}, "fit": "2 cells of Ti₂C(100) on 5 of CaHCl(001), with [010] along [120], in 72.5 Å² and 162 atoms; the film is strained by −1.1% and −1.1% in the plane and +1.3% along its normal", "values": {"electron_barrier_eV": 1.0, "hole_barrier_eV": 3.92, "work_of_separation_J_per_m2": 0.36, "shortest_distance_across_A": 2.66, "interface_dipole_eV": 0.73}, "standard_errors": {}, "definitions": {"electron_barrier_eV": "The substrate's conduction edge less the Fermi level.", "hole_barrier_eV": "The Fermi level less the substrate's valence edge.", "work_of_separation_J_per_m2": "The energy to part the interface into two relaxed slabs, with the film still strained.", "shortest_distance_across_A": "The shortest distance between an atom of the substrate and one of the film.", "interface_dipole_eV": "How far joining raises the film's levels against the substrate's, from where a common vacuum level puts them."}, "search": ["the learned potential PET-MAD, with D3's dispersion, relaxed 32 placings, and has a work of separation of 0.55 J/m² for this one", "CaHCl ends, before relaxing and in one cell of its face, in Cl, Ca at 1.1 Å, H₂ at 2.4 Å", "Ti₂C ends, before relaxing and in one cell of its face, in Ti₄C₂, Ti₄C₂ at 2.2 Å"], "other_endings": [], "bonding": "shortest distance across 2.66 Å (Ti–Cl, the film's atom first); contacts within 1.17 times their covalent radii and 0.7 Å of both atoms' shortest: Ti–Cl 5.5 per nm² at 2.66–2.85 Å", "structure": {"cell_A": [[3.808, 7.615, 0.0], [-7.615, 3.808, 0.0], [0.0, 0.0, 44.8]], "symbols": "Cl Ca H H Ca Cl Cl Ca H H Ca Cl Cl Ca H H Ca Cl Cl Ca H H Ca Cl Cl Ca H H Ca Cl Cl Ca H H Ca Cl Cl Ca H H Ca Cl Cl Ca H H Ca Cl Cl Ca H H Ca Cl Cl Ca H H Ca Cl Cl Ca H H Ca Cl Cl Ca H H Ca Cl Cl Ca H H Ca Cl Cl Ca H H Ca Cl Cl Ca H H Ca Cl Ti Ti C C Ti Ti Ti Ti C C Ti Ti Ti Ti C C Ti Ti Ti Ti C C Ti Ti Ti Ti C C Ti Ti Ti Ti C C Ti Ti Ti Ti C C Ti Ti Ti Ti C C Ti Ti Ti Ti C C Ti Ti Ti Ti C C Ti Ti Ti Ti C C Ti Ti Ti Ti C C Ti Ti", "substrate_atoms": 90, "positions_from_the_learned_potential_A": [[-1.9, 3.81, 6.53], [-3.81, 5.71, 7.68], [-3.81, 3.81, 8.99], [-1.91, 5.71, 8.99], [-1.91, 3.81, 10.3], [-3.81, 5.71, 11.36], [-1.9, 3.81, 13.4], [-3.81, 5.71, 14.46], [-3.81, 3.81, 15.78], [-1.9, 5.71, 15.78], [-1.9, 3.81, 17.11], [-3.81, 5.71, 18.17], [-1.9, 3.81, 20.21], [-3.77, 5.74, 21.2], [-3.79, 3.83, 22.47], [-1.83, 5.75, 22.63], [-1.89, 3.78, 23.73], [-3.61, 5.59, 24.92], [-1.9, 7.62, 6.53], [-3.81, 9.52, 7.68], [-3.81, 7.62, 8.99], [-1.91, 9.52, 8.99], [-1.91, 7.62, 10.3], [-3.81, 9.52, 11.36], [-1.9, 7.62, 13.4], [-3.81, 9.52, 14.46], [-3.81, 7.62, 15.78], [-1.9, 9.52, 15.78], [-1.9, 7.62, 17.11], [-3.81, 9.52, 18.17], [-1.9, 7.62, 20.21], [-3.82, 9.49, 21.2], [-3.77, 7.63, 22.64], [-1.95, 9.48, 22.55], [-1.93, 7.68, 24.06], [-3.93, 9.61, 25.0], [-5.71, 3.81, 6.53], [0.0, 1.91, 7.68], [-0.0, 0.0, 8.99], [-5.71, 5.71, 8.99], [-5.71, 3.81, 10.3], [0.0, 1.9, 11.36], [-5.71, 3.81, 13.4], [0.0, 1.9, 14.46], [0.0, 0.0, 15.78], [-5.71, 5.71, 15.78], [-5.71, 3.81, 17.11], [0.0, 1.9, 18.17], [-5.71, 3.81, 20.21], [0.01, 1.91, 21.23], [3.76, 7.55, 22.47], [-5.63, 5.75, 22.51], [-5.73, 3.82, 23.64], [0.04, 1.79, 24.61], [1.91, 3.81, 6.53], [0.0, 5.71, 7.68], [-0.0, 3.81, 8.99], [1.9, 5.71, 8.99], [1.9, 3.81, 10.3], [-0.0, 5.71, 11.36], [1.9, 3.81, 13.4], [-0.0, 5.71, 14.46], [0.0, 3.81, 15.78], [1.9, 5.71, 15.78], [1.9, 3.81, 17.11], [-0.0, 5.71, 18.17], [1.9, 3.81, 20.21], [0.0, 5.72, 21.23], [0.04, 3.85, 22.58], [1.87, 5.69, 22.62], [-5.65, 7.57, 23.92], [0.17, 5.51, 25.35], [1.91, 7.62, 6.53], [-3.81, 1.91, 7.68], [-0.0, 7.62, 8.99], [-1.91, 1.91, 8.99], [1.9, 7.62, 10.3], [0.0, 9.52, 11.36], [1.9, 7.62, 13.4], [0.0, 9.52, 14.46], [0.0, 7.62, 15.78], [-1.9, 1.9, 15.78], [1.9, 7.62, 17.11], [0.0, 9.52, 18.17], [1.9, 7.62, 20.21], [-0.03, 9.5, 21.19], [-0.05, 7.59, 22.68], [-1.96, 1.89, 22.51], [1.88, 7.62, 23.8], [-4.0, 2.17, 24.86], [1.7, 6.0, 38.08], [-2.91, 10.81, 38.08], [-0.13, 6.97, 38.27], [-1.08, 9.83, 38.27], [-0.06, 2.24, 38.1], [0.75, 8.85, 38.1], [-1.07, 9.8, 36.06], [-0.14, 7.01, 36.06], [0.82, 8.88, 36.03], [-0.12, 2.22, 36.03], [2.71, 7.98, 36.0], [-2.02, 3.12, 36.0], [-0.18, 2.2, 33.93], [0.88, 8.9, 33.94], [-2.03, 3.17, 33.88], [2.73, 7.92, 33.88], [1.82, 6.04, 33.81], [-3.03, 10.77, 33.81], [2.75, 7.87, 31.78], [-2.05, 3.23, 31.78], [-1.08, 5.07, 31.72], [-3.93, 4.11, 31.7], [-1.1, 9.88, 31.64], [-0.12, 6.93, 31.67], [-4.0, 4.11, 29.58], [-1.04, 5.1, 29.61], [-0.15, 6.97, 29.57], [-1.08, 9.82, 29.54], [-0.07, 2.25, 29.63], [0.77, 8.84, 29.57], [0.8, 4.08, 27.55], [-0.13, 7.01, 27.5], [0.89, 8.79, 27.41], [-0.16, 2.26, 27.5], [2.75, 8.02, 27.64], [-2.03, 3.06, 27.69], [-4.01, 4.09, 38.08], [-1.0, 5.1, 38.08], [-5.84, 5.07, 38.27], [0.82, 4.12, 38.27], [-1.96, 7.95, 38.1], [-4.96, 6.95, 38.1], [0.83, 4.09, 36.06], [-5.85, 5.11, 36.06], [-4.9, 6.97, 36.03], [-2.02, 7.93, 36.03], [-3.0, 6.07, 36.0], [-3.92, 8.83, 36.0], [-2.08, 7.91, 33.93], [-4.84, 6.99, 33.94], [-3.94, 8.88, 33.88], [-2.98, 6.02, 33.88], [-3.89, 4.14, 33.81], [-1.13, 5.05, 33.81], [-2.97, 5.98, 31.78], [-3.95, 8.93, 31.78], [-2.98, 10.78, 31.7], [1.78, 6.03, 31.71], [0.81, 4.19, 31.68], [-5.81, 5.01, 31.67], [1.72, 6.01, 29.61], [-2.92, 10.79, 29.58], [-5.83, 5.09, 29.58], [0.83, 4.13, 29.6], [-2.02, 7.93, 29.46], [-4.91, 6.99, 29.53], [-1.0, 9.71, 27.44], [-5.89, 5.19, 27.53], [-4.95, 7.05, 27.31], [-2.02, 7.88, 27.2], [-3.08, 6.11, 27.39], [-3.88, 8.83, 27.43]], "relaxed_positions_A": [[-1.9, 3.81, 6.53], [-3.81, 5.71, 7.68], [-3.81, 3.81, 8.99], [-1.91, 5.71, 8.99], [-1.91, 3.81, 10.3], [-3.81, 5.71, 11.36], [-1.9, 3.81, 13.4], [-3.81, 5.71, 14.46], [-3.81, 3.81, 15.78], [-1.9, 5.71, 15.78], [-1.9, 3.81, 17.11], [-3.81, 5.71, 18.17], [-1.9, 3.81, 20.21], [-3.78, 5.73, 21.25], [-3.8, 3.83, 22.51], [-1.86, 5.75, 22.62], [-1.9, 3.81, 23.79], [-3.7, 5.61, 24.96], [-1.9, 7.62, 6.53], [-3.81, 9.52, 7.68], [-3.81, 7.62, 8.99], [-1.91, 9.52, 8.99], [-1.91, 7.62, 10.3], [-3.81, 9.52, 11.36], [-1.9, 7.62, 13.4], [-3.81, 9.52, 14.46], [-3.81, 7.62, 15.78], [-1.9, 9.52, 15.78], [-1.9, 7.62, 17.11], [-3.81, 9.52, 18.17], [-1.9, 7.62, 20.21], [-3.82, 9.49, 21.25], [-3.78, 7.61, 22.63], [-1.96, 9.48, 22.57], [-1.92, 7.65, 24.09], [-3.92, 9.53, 24.97], [-5.71, 3.81, 6.53], [0.0, 1.91, 7.68], [-0.0, 0.0, 8.99], [-5.71, 5.71, 8.99], [-5.71, 3.81, 10.3], [0.0, 1.9, 11.36], [-5.71, 3.81, 13.4], [0.0, 1.9, 14.46], [0.0, 0.0, 15.78], [-5.71, 5.71, 15.78], [-5.71, 3.81, 17.11], [0.0, 1.9, 18.17], [-5.71, 3.81, 20.21], [-0.0, 1.9, 21.3], [3.77, 7.55, 22.51], [-5.65, 5.73, 22.53], [-5.74, 3.8, 23.74], [-0.01, 1.84, 24.64], [1.91, 3.81, 6.53], [0.0, 5.71, 7.68], [-0.0, 3.81, 8.99], [1.9, 5.71, 8.99], [1.9, 3.81, 10.3], [0.0, 5.71, 11.36], [1.9, 3.81, 13.4], [0.0, 5.71, 14.46], [0.0, 3.81, 15.78], [1.9, 5.71, 15.78], [1.9, 3.81, 17.11], [0.0, 5.71, 18.17], [1.9, 3.81, 20.21], [-0.0, 5.73, 21.26], [0.02, 3.86, 22.57], [1.88, 5.7, 22.58], [-5.68, 7.59, 23.89], [0.13, 5.68, 25.17], [1.91, 7.62, 6.53], [-3.81, 1.91, 7.68], [-0.0, 7.62, 8.99], [-1.91, 1.91, 8.99], [1.9, 7.62, 10.3], [0.0, 9.52, 11.36], [1.9, 7.62, 13.4], [0.0, 9.52, 14.46], [0.0, 7.62, 15.78], [-1.9, 1.9, 15.78], [1.9, 7.62, 17.11], [0.0, 9.52, 18.17], [1.9, 7.62, 20.21], [-0.03, 9.51, 21.26], [-0.04, 7.6, 22.64], [-1.97, 1.9, 22.53], [1.87, 7.61, 23.83], [-3.95, 2.09, 24.86], [1.74, 6.0, 38.28], [-2.86, 10.81, 38.28], [-0.08, 6.98, 38.47], [-1.04, 9.84, 38.47], [-0.01, 2.24, 38.3], [0.79, 8.86, 38.3], [-1.03, 9.8, 36.26], [-0.1, 7.02, 36.25], [0.86, 8.88, 36.23], [-0.08, 2.22, 36.23], [2.75, 7.98, 36.2], [-1.97, 3.12, 36.2], [-0.13, 2.2, 34.13], [0.92, 8.9, 34.13], [-1.99, 3.17, 34.08], [2.77, 7.93, 34.08], [1.87, 6.04, 34.01], [-2.99, 10.77, 34.01], [2.79, 7.87, 31.97], [-2.01, 3.24, 31.97], [-1.04, 5.08, 31.9], [-3.89, 4.12, 31.89], [-1.06, 9.88, 31.82], [-0.08, 6.93, 31.83], [-3.96, 4.11, 29.77], [-0.98, 5.1, 29.8], [-0.11, 6.98, 29.73], [-1.04, 9.81, 29.7], [-0.03, 2.24, 29.74], [0.81, 8.85, 29.68], [0.84, 4.08, 27.7], [-0.08, 7.01, 27.64], [0.95, 8.83, 27.53], [-0.11, 2.24, 27.6], [2.79, 8.03, 27.77], [-1.96, 3.05, 27.83], [-3.97, 4.1, 38.28], [-0.96, 5.1, 38.28], [-5.8, 5.07, 38.47], [0.86, 4.13, 38.47], [-1.92, 7.95, 38.3], [-4.92, 6.96, 38.3], [0.88, 4.09, 36.26], [-5.81, 5.11, 36.25], [-4.85, 6.98, 36.23], [-1.98, 7.93, 36.23], [-2.96, 6.08, 36.2], [-3.88, 8.83, 36.2], [-2.04, 7.91, 34.13], [-4.79, 7.0, 34.13], [-3.89, 8.88, 34.08], [-2.94, 6.02, 34.08], [-3.85, 4.14, 34.01], [-1.08, 5.06, 34.01], [-2.92, 5.97, 31.97], [-3.91, 8.94, 31.97], [-2.94, 10.79, 31.89], [1.82, 6.03, 31.9], [0.86, 4.19, 31.85], [-5.76, 5.02, 31.84], [1.76, 6.01, 29.79], [-2.87, 10.8, 29.77], [-5.78, 5.1, 29.75], [0.89, 4.12, 29.76], [-1.97, 7.94, 29.57], [-4.86, 6.99, 29.63], [-0.94, 9.73, 27.59], [-5.84, 5.19, 27.69], [-4.9, 7.05, 27.43], [-1.97, 7.9, 27.31], [-3.02, 6.12, 27.56], [-3.84, 8.81, 27.54]], "largest_force_eV_per_A": 0.049}, "run_times": ["structure search with the learned potential PET-MAD and D3 (162 atoms): 216 s on 16 vCPUs (AMD EPYC).", "r²SCAN+rVV10 potentials and edges of a bulk crystal in our DFT code (6 atoms): 4 s on 16 vCPUs (AMD EPYC).", "HSE06 band edges of a bulk crystal in our DFT code (6 atoms): 6 s on 16 vCPUs (AMD EPYC).", "r²SCAN+rVV10 relaxation of a slab in our DFT code, 3 runs (72 to 162 atoms): 37 to 328 s each on 16 vCPUs (AMD EPYC, Intel Xeon).", "r²SCAN+rVV10 single point of a slab in our DFT code, 3 runs (72 to 162 atoms): 73 to 598 s each on 16 vCPUs (Intel Xeon)."]}